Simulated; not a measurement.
{"formula": "Cs3Ir2O6", "space_group": "R-3", "property": "effective masses", "method": {"name": "r²SCAN without spin–orbit coupling or phonons, as the bare bands' conductivity masses, averaged over each edge's carriers at 300 K", "program": "The DFT code and BoltzTraP2 26.3.1"}, "notes": ["A carrier's mass is the harmonic mean over directions.", "The distance to the next band is the least at one k-point, among the states within 0.1 eV of the edge.", "A density-of-states mass is that of one band with both spins which would hold as many carriers.", "The moments are held in their order, which a real crystal may have lost at 300 K. Another order, even of nearly the same energy, can halve or double a heavy mass.", "Values are capped at 50 mₑ. A heavier mass is only rough, and the interpolation's noise can make it far too light.", "Coordinates of k are in the reciprocal axes of the conventional cell.", "The remaining notes are on the crystal's structure and ground state.", "With spin–orbit coupling a gap in r²SCAN is usually too narrow, so it needn't be nearer the real one than the gap without.", "The magnetic orders were compared without spin–orbit coupling, which is strong on Ir, and can change which is lowest.", "r²SCAN can choose the wrong magnetic order, or give one to a crystal that really has none."], "caution": "Some of these results are doubtful; see the notes after them.", "structure": {"cell": {"a": 11.847, "c": 10.776}, "sites": [["Cs", "18f", 0.0272, 0.3973, 0.3328], ["Ir", "3a", 0, 0, 0], ["Ir", "3b", 0, 0, 0.5], ["Ir", "6c", 0, 0, 0.2502], ["O", "18f", 0.0192, 0.1345, 0.3767], ["O", "18f", 0.0268, 0.1363, 0.8747]], "relaxed_in": "r²SCAN", "starting_structure": "a guess, made by putting other elements into another crystal's structure, and relaxing or resizing it with learned potentials"}, "values": {"electron_mass_mₑ": 7.0, "electron_masses_by_direction_mₑ": {"in the ab plane": "over 50", "along c": 2.5}, "electron_density_of_states_mass_mₑ": 13, "effective_density_of_conduction_states_at_300_K_per_cm3": 1.2e+21, "conduction_bottom_at": "zone-boundary point k = (0, 1, 0.5)", "distance_to_the_next_conduction_band_of_its_spin_eV": 0.0, "distance_to_the_conduction_bottom_of_the_other_spin_eV": 0.01, "hole_mass_mₑ": 1.8, "hole_masses_by_direction_mₑ": {"in the ab plane": "over 50", "along c": 0.62}, "hole_density_of_states_mass_mₑ": 9.8, "effective_density_of_valence_states_at_300_K_per_cm3": 7.7e+20, "valence_top_at": "near k = (0, 0, 0.51)", "distance_to_the_next_valence_band_of_its_spin_eV": 0.0, "distance_to_the_valence_top_of_the_other_spin_eV": 0.0}, "ground_state": {"method": "r²SCAN", "program": "dft", "energy_above_hull_meV_per_atom": 0, "magnetic_order": "ferrimagnetic"}, "notes_on_the_results": {"notes": ["Spin–orbit coupling, which is left out, takes much of r²SCAN's gap, so the real masses may be far from these, and even several times lighter.", "Electrons, whose edge lies at the zone-boundary point k = (0, 1, 0.5): 71 mₑ in the ab plane and 2.51 along c, with a harmonic mean of 7.03. Their density-of-states mass, that of one band with both spins which would hold as many carriers as all their valleys do, is 13.0 mₑ. Two bands of one spin meet at the edge, to within 5 meV. The other spin's edge lies about 0.01 eV higher.", "The valence band comes within 0.02 eV of its top at the zone-boundary point k = (0, 1, 0.5) too.", "Holes, whose edge lies at a point near k = (0, 0, 0.51): 77 mₑ in the ab plane and 0.62 along c, with a harmonic mean of 1.84. Their band comes within 0.02 eV of that edge at the zone-boundary point k = (0, 1, 0.5), where the gap counts as direct. Their density-of-states mass, that of one band with both spins which would hold as many carriers as all their valleys do, is 9.81 mₑ. At the edge's own wavevector, the next band of its spin lies 0.05 eV lower. Among the states within 0.1 eV of the edge, that vertical distance falls to zero. The other spin's edge lies at about the same level.", "The gap of these bands, 0.44 eV, is well under HSE06's, 1.22, but HSE06 can overstate the gaps of such compounds, so either may be the nearer.", "The real crystal may be a metal, without these band edges.", "The remaining notes are on the crystal's structure and ground state.", "Its opposed Ir moments are equal, as in an antiferromagnet, and it counts as ferrimagnetic only because no symmetry relates their sites.", "In its magnetic order, a distortion shifts atoms by up to 0.03 Å, which is averaged out in the structure that is given.", "Without a U, the gap in r²SCAN of a compound with moments on an open d shell can be several times too narrow."], "on_the_method": {"known_error": "We have no test on magnets or on bands as narrow as its electrons', whose masses depend strongly on the functional, and whose real carriers often hop as small polarons."}}, "run_times": {"this_property": ["r²SCAN single point with band energies, 5 runs (22 atoms, 100 k-points, spin-polarised): from 20 s (bands at 30 k-points) to 3.9 min (bands at 320 k-points) on 16 vCPUs, summing to 13 min.", "BoltzTraP2, band interpolation and Boltzmann transport (22 atoms, 12 bands, 460 irreducible k-points): 6 s on 4 vCPUs (AMD EPYC).", "Together these used 3.4 vCPU-hours."]}}